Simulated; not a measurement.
{"series": "Wet etching by H₂O₂ with HCl, as an oxidant, with 3 further water molecules: M(OH) with three M′H₃ groups, one of which leaves", "what_changes": "the elements M and M′", "about": "These values are gathered from the members' own records, and the series may have further members that aren't given here. A pair of members is compared in the methods that have both. The methods disagree on it if two put it in opposite orders, each by more than any stated margin, and it's otherwise too close to tell if one is within that margin. Signs are counted likewise. A percentage is null where the mean size is within the margin. Agreement between methods doesn't show that they're right.", "quantities": [{"quantity": "the free-energy barrier at 25 °C, in kJ/mol, as the largest rise from the separate reactants, their complex or an intermediate", "methods_and_checks": ["Each cluster is a free molecule, whose name gives the bond that breaks after a dash, or as atoms 1 and 2 of its SMILES, and one step's rate isn't a film's etch rate. The functionals' values are def2-TZVPD single points by PySCF 2.15.1, in SMD water unless another continuum is named, on B3LYP-D4's structures, which a learned potential proposed, and with B3LYP-D4's vibrations. Any CCSD(T) is Psi4 1.11's DLPNO, with MP2's correction to the basis limit and ωB97M-V's solvation. The separate reactants are the cluster alone, and the etchant with its waters, each at 1 mol/L but for water, which is pure. Every method's barrier is along the path whose top is the lowest found by ωB97M-V, though it may start from a minimum beside that path, and every method's highest free energy is on that same path, which needn't be the lowest by the other methods. These calculations missed their check against measurements. ωB97M-V's barriers are 13 kJ/mol (17%) off on average for molecules in water, and order 49 of 53 clearly different pairs rightly, but its differences are about as far off as the measured ones are large. Against films' etch rates it's 27 kJ/mol (30%) off for Si, Ge and their compounds, and 44 (54%) too low for metals' oxides. It orders only 24 of 35 clear pairs of films rightly, and wrongly makes nitride faster than silica in dilute HF, and Ge slower than Si in H₂O₂.", "In our oxidations by peroxides, ωB97M-V is on average 14 kJ/mol (about 12% of the barrier) above CCSD(T) at 100 highest saddles whose O–O is over 1.7 Å, by up to 49, but on average level with it at 292 shorter ones. So a barrier with a long O–O is probably too high, and its choice between two mechanisms with unlike O–O lengths is unreliable.", "The products' complex is the lowest oxidised form that was found, which may lie further steps beyond the last saddle.", "The etchant's parts start together, and the cost of bringing them together from a dilute bath is left out."], "members": [{"member": "Si(SiH₃)₂(OH)–SiH₃", "note": "Oxidation in several steps. Its zero leaves out the coming together of Cl⁻, H₃O⁺ and H₂O₂ from a dilute bath, whose free energy is +42 kJ/mol by ωB97M-V at 1 mol/L, from three waters round each.", "ωB97M-V": 115.7, "PBE0-D3(BJ)": 102.9, "LC-ωPBE-D3(BJ)": 135.4, "ωB97M-V in C-PCM": 128.3}, {"member": "Si(GeH₃)₂(OH)–GeH₃", "note": "Oxidation in several steps. Its zero leaves out the coming together of Cl⁻, H₃O⁺ and H₂O₂ from a dilute bath, whose free energy is +42 kJ/mol by ωB97M-V at 1 mol/L, from three waters round each. Its record lists a doubt.", "ωB97M-V": 103.5, "PBE0-D3(BJ)": 103.0, "r²SCAN-D4": 77.8, "LC-ωPBE-D3(BJ)": 122.8, "ωB97M-V in C-PCM": 101.9}, {"member": "Ge(SiH₃)₂(OH)–SiH₃", "note": "Oxidation in several steps. Its zero leaves out the coming together of Cl⁻, H₃O⁺ and H₂O₂ from a dilute bath, whose free energy is +42 kJ/mol by ωB97M-V at 1 mol/L, from three waters round each.", "ωB97M-V": 81.9, "PBE0-D3(BJ)": 81.2, "r²SCAN-D4": 68.8, "LC-ωPBE-D3(BJ)": 116.6, "ωB97M-V in C-PCM": 80.7}, {"member": "Ge(GeH₃)₂(OH)–GeH₃", "note": "Oxidation in one step. Its zero leaves out the coming together of Cl⁻, H₃O⁺ and H₂O₂ from a dilute bath, whose free energy is +42 kJ/mol by ωB97M-V at 1 mol/L, from three waters round each. Its record lists a doubt.", "ωB97M-V": 128.2, "PBE0-D3(BJ)": 128.8, "LC-ωPBE-D3(BJ)": 144.0, "ωB97M-V in C-PCM": 127.5}]}, {"quantity": "the path's highest free energy above the separate reactants at 25 °C, in kJ/mol", "methods_and_checks": ["Each cluster is a free molecule, whose name gives the bond that breaks after a dash, or as atoms 1 and 2 of its SMILES, and one step's rate isn't a film's etch rate. The functionals' values are def2-TZVPD single points by PySCF 2.15.1, in SMD water unless another continuum is named, on B3LYP-D4's structures, which a learned potential proposed, and with B3LYP-D4's vibrations. Any CCSD(T) is Psi4 1.11's DLPNO, with MP2's correction to the basis limit and ωB97M-V's solvation. The separate reactants are the cluster alone, and the etchant with its waters, each at 1 mol/L but for water, which is pure. Every method's barrier is along the path whose top is the lowest found by ωB97M-V, though it may start from a minimum beside that path, and every method's highest free energy is on that same path, which needn't be the lowest by the other methods. These calculations missed their check against measurements. ωB97M-V's barriers are 13 kJ/mol (17%) off on average for molecules in water, and order 49 of 53 clearly different pairs rightly, but its differences are about as far off as the measured ones are large. Against films' etch rates it's 27 kJ/mol (30%) off for Si, Ge and their compounds, and 44 (54%) too low for metals' oxides. It orders only 24 of 35 clear pairs of films rightly, and wrongly makes nitride faster than silica in dilute HF, and Ge slower than Si in H₂O₂.", "In our oxidations by peroxides, ωB97M-V is on average 14 kJ/mol (about 12% of the barrier) above CCSD(T) at 100 highest saddles whose O–O is over 1.7 Å, by up to 49, but on average level with it at 292 shorter ones. So a barrier with a long O–O is probably too high, and its choice between two mechanisms with unlike O–O lengths is unreliable.", "The products' complex is the lowest oxidised form that was found, which may lie further steps beyond the last saddle.", "The etchant's parts start together, and the cost of bringing them together from a dilute bath is left out."], "members": [{"member": "Si(SiH₃)₂(OH)–SiH₃", "ωB97M-V": 115.7, "PBE0-D3(BJ)": 102.9, "LC-ωPBE-D3(BJ)": 135.4, "ωB97M-V in C-PCM": 128.3}, {"member": "Si(GeH₃)₂(OH)–GeH₃", "ωB97M-V": 103.5, "PBE0-D3(BJ)": 103.0, "r²SCAN-D4": 77.8, "LC-ωPBE-D3(BJ)": 122.8, "ωB97M-V in C-PCM": 101.9}, {"member": "Ge(SiH₃)₂(OH)–SiH₃", "ωB97M-V": 81.9, "PBE0-D3(BJ)": 81.2, "r²SCAN-D4": 68.8, "LC-ωPBE-D3(BJ)": 116.6, "ωB97M-V in C-PCM": 80.7}, {"member": "Ge(GeH₃)₂(OH)–GeH₃", "ωB97M-V": 128.2, "PBE0-D3(BJ)": 127.3, "LC-ωPBE-D3(BJ)": 143.8, "ωB97M-V in C-PCM": 127.5}]}]}